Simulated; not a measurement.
{"subject": "Segregation of Ta to the Σ5 (001) twist boundary of Rh (fcc)", "series": ["Guests at the Σ5 (001) twist boundary of Rh (fcc), in which the guest changes", "Ta at the grain boundaries of Rh (fcc), in which the boundary changes", "Ta at the Σ5 (001) twist boundary of fcc metals, in which the host changes"], "method": "Plane-wave PAW r²SCAN, at a cutoff of 450 eV, with no spin–orbit coupling, zero-point energy or entropy. The periodic cell has 150 sites and one guest for every 0.72 nm² of the boundary, 8.5 Å from its images. Its size is fixed, and its second boundary, whose atoms are held, is 13.6 Å away. The learned potential PET-MAD proposed forms at the boundary from 35 starts. r²SCAN relaxed 11 of those forms, mostly the likeliest to be lowest. The perfect crystal, in a cell of 108 sites, was searched likewise. The starts had the guest both on sites and in holes, and an atom that it replaces goes to the perfect crystal. The boundary has more symmetry than the whole cell, so some of the forms that were relaxed may be near copies. Only the lowest of any that match is listed. A guest beside a vacancy wasn't tried, and a large one may lie lower there. Relaxations ran to 0.015 eV/Å, looser than the program's default, on 5 k-points with a Gaussian smearing of 0.25 eV. Each energy is a single point on 27 k-points, at a smearing of 0.15 eV, with a search for lower electronic states, extrapolated to no smearing. In those the program solves a few k-points and interpolates to the rest, which isn't its default, and the search's trials take a coarser mesh. The other cells' meshes are about as dense. The other methods are such single points on r²SCAN's lowest structures, scaled to their own volume of Rh: PBEsol (360 eV, lengths × 0.9943) and RPBE (360 eV, lengths × 1.0142). Neighbours are an element's atoms up to 1.25 times as far as its nearest. A segregation energy is a form's energy less that of the guest's lowest form in the perfect crystal, so a negative one means that the boundary binds it. Whether the guest would dissolve or precipitate isn't tested.", "known_errors": "In our tests on 14 cases in metals, twice the area moved the lowest segregation energy by 0.04 eV on average (6% of the mean size, and at most 0.20 eV), and the change in the work of separation by 0.05 eV on average (5% of the mean size, and at most 0.39 eV). Harder searches on other potentials found a form over 0.05 eV lower, in the bulk or at the boundary, in none of 40 random cases, and on the faces in 1 of 40.", "lab_check": "This sort missed its lab check, of segregation energies in metals. Differences between guests' enthalpies in one metal were off by 0.43 eV, or 139% of their measured size. The median of three of our higher-energy boundaries stood for a polycrystal. Ours is the lowest site's energy at 0 K, while a measurement is made hot, and averages over many sites.", "clean_boundary": {"method": "r²SCAN", "crystal": "fcc", "sigma": 5, "disorientation_deg": 36.87, "energy_J_m2": 1.203, "excess_volume_A": 0.25, "work_of_separation_J_m2": 4.09, "roomiest_hole_radius_A": 2.0, "roomiest_hole_radius_in_the_bulk_A": 1.9, "repeat_in_coincidence_cells": 1, "found_by": "A search of 1,241 trials on interatomic potentials, ranked by the learned PET-MAD, varied the grains' slide, the boundary's number of atoms and its repeat, at the crystal's composition. r²SCAN relaxed the lowest candidates, and this is the lowest of those that ended soundly, or the simplest that ties with it. Another form lies within 3% of its energy."}, "in_the_perfect_crystal": [{"form": "in place of Rh", "r²SCAN": {"site_without_the_guest": {"neighbours": "12 Rh at a mean 2.69 Å", "Voronoi_volume_A3": 13.7}, "guest_to_neighbours_A": {"Rh": [2.69, 2.69, 2.69, 2.69, 2.69, 2.69, 2.69, 2.69, 2.69, 2.69, 2.69, 2.69]}, "guest_Voronoi_volume_A3": 13.7, "largest_move_of_the_host_A": 0.03, "guest_Bader_charge_e": 1.62}}], "at_the_boundary": [{"form": "in place of Rh, 3.0 Å from the plane", "r²SCAN": {"site_without_the_guest": {"neighbours": "12 Rh at a mean 2.69 Å", "Voronoi_volume_A3": 13.7}, "guest_to_neighbours_A": {"Rh": [2.63, 2.64, 2.64, 2.65, 2.67, 2.69, 2.72, 2.73, 2.73, 2.75, 2.75, 2.76]}, "guest_Voronoi_volume_A3": 13.8, "largest_move_of_the_host_A": 0.07, "guest_Bader_charge_e": 1.63, "segregation_energy_eV": -0.19}}, {"form": "in place of Rh, 0.9 Å from the plane (the roomiest site)", "r²SCAN": {"site_without_the_guest": {"neighbours": "12 Rh at a mean 2.77 Å", "Voronoi_volume_A3": 15.3}, "guest_to_neighbours_A": {"Rh": [2.72, 2.72, 2.72, 2.72, 2.77, 2.77, 2.77, 2.77, 2.8, 2.8, 2.81, 2.81]}, "guest_Voronoi_volume_A3": 15.3, "largest_move_of_the_host_A": 0.04, "guest_Bader_charge_e": 1.61, "segregation_energy_eV": 0.04}}, {"form": "in place of Rh, 3.0 Å from the plane (the tightest site)", "r²SCAN": {"site_without_the_guest": {"neighbours": "12 Rh at a mean 2.67 Å", "Voronoi_volume_A3": 13.5}, "guest_to_neighbours_A": {"Rh": [2.65, 2.65, 2.65, 2.65, 2.69, 2.69, 2.69, 2.69, 2.7, 2.7, 2.7, 2.71]}, "guest_Voronoi_volume_A3": 13.6, "largest_move_of_the_host_A": 0.06, "guest_Bader_charge_e": 1.62, "segregation_energy_eV": 0.09}}], "lowest_form": {"segregation_energy_eV": {"r²SCAN": -0.19, "PBEsol": -0.19, "RPBE": -0.17}, "agreement": "The methods agree on the sign. In r²SCAN, PBEsol and RPBE the boundary binds the guest. They span 0.02 eV, or 11% of the largest."}, "cohesion": {"method": "The cell is parted at the weakest cut that was found for the clean boundary (others may be as weak) by 13 Å of vacuum, with a dipole correction, and relaxed. The change in the work of separation is the guest's energy on the faces less that in its lowest form at the boundary (Rice and Wang's measure), so a positive one strengthens it and a negative one embrittles it. This is ideal brittle parting, with no plasticity, and it matters only as far as the guest gathers there. r²SCAN relaxed 1 of the potential's forms on the faces.", "lab_check": "This sort passed its lab check, of the sign of a guest's effect on cohesion in metals. Most of those measurements are loose, and the size of the change is unchecked.", "with_the_guest_in_its_lowest_form_on_or_just_under_either_face": {"form": "in place of Rh, 1.7 Å beneath the outermost plane of a face", "r²SCAN": {"site_without_the_guest": {"neighbours": "12 Rh at a mean 2.67 Å", "Voronoi_volume_A3": 13.4}, "guest_to_neighbours_A": {"Rh": [2.6, 2.6, 2.6, 2.6, 2.69, 2.69, 2.69, 2.69, 2.76, 2.76, 2.76, 2.76]}, "guest_Voronoi_volume_A3": 13.6, "largest_move_of_the_host_A": 0.06, "guest_Bader_charge_e": 1.67, "change_in_work_function_eV": -0.09, "segregation_energy_eV": -0.42}, "change_in_work_of_separation_eV_per_guest": {"r²SCAN": -0.24, "PBEsol": -0.2, "RPBE": -0.21}, "at_this_coverage": {"r²SCAN": {"J_m2": -0.05, "percent_of_the_clean_work": -1.3}}, "agreement": "The methods agree on the sign. In r²SCAN, PBEsol and RPBE it lowers the work of separation of the boundary. They span 0.04 eV, or 17% of the largest."}, "with_the_guest_left_where_that_cut_finds_it": "the same form"}, "structure": {"about": "The lowest form at the boundary, relaxed in r²SCAN, in Å, from the guest outwards. The boundary is normal to z.", "cell": [[6.009, 6.009, 0.0], [-6.009, 6.009, 0.0], [-1.795, 2.99, 29.013]], "atoms": "Ta 0.00 0.00 0.00; Rh -0.63 -1.85 1.76; Rh -1.86 0.56 1.79; Rh 1.85 -0.66 1.76; Rh -1.19 2.37 -0.06; Rh 2.40 1.18 -0.07; Rh -2.39 -1.23 -0.11; Rh 1.21 -2.43 -0.07; Rh -1.78 0.58 -1.98; Rh 0.61 1.77 -1.98; Rh 0.62 1.79 1.99; Rh -0.57 -1.82 -1.98; Rh 1.80 -0.62 -1.99; Rh 1.19 3.54 -0.07; Rh -3.59 1.16 -0.07; Rh 3.59 -1.20 -0.11; Rh -1.15 -3.62 -0.07; Rh 0.01 -0.02 -3.88; Rh 1.24 0.00 4.06; Rh -1.13 1.20 4.06; Rh -2.98 3.00 1.75; Rh 4.21 0.57 1.76; Rh 3.02 2.99 1.74; Rh -4.20 -0.67 1.75; Rh -0.62 4.21 1.75; Rh -2.35 -1.23 3.81; Rh -0.59 4.18 -1.98; Rh -4.20 -0.63 -1.99; Rh 4.22 0.59 -1.99; Rh -1.18 2.38 -3.88; Rh -2.99 -3.04 -1.99; Rh 0.62 -4.23 -1.99; Rh -2.38 -1.22 -3.89; Rh 2.41 1.17 -3.89; Rh 3.02 -3.04 -1.99; Rh 0.63 -4.24 2.00; Rh 0.10 -2.43 4.06; Rh 1.22 -2.42 -3.88; Rh 2.44 2.36 4.05; Rh 0.07 3.57 4.05; Rh -3.61 1.18 -3.90; Rh 1.23 3.60 -3.90; Rh 3.68 -1.23 3.83; Rh -1.19 -3.65 -3.90; Rh 3.65 -1.24 -3.91; Rh -3.56 2.36 4.05; Rh -0.56 -0.63 5.87; Rh -6.00 -0.01 -0.07; Rh 0.62 1.79 -5.78; Rh -1.79 0.58 -5.78; Rh -0.58 -1.83 -5.78; Rh 1.83 -0.63 -5.78; Rh 0.66 1.78 5.91; Rh -4.78 -0.01 4.05; Rh 1.87 -1.82 5.87; Rh 4.88 1.20 4.05; Rh -2.95 0.56 5.87; Rh 3.06 0.57 5.87; Rh -1.75 2.99 5.87; Rh -1.75 -3.01 5.86; Rh -0.58 4.18 -5.79; Rh -4.18 -0.63 -5.79; Rh 0.01 -6.03 -3.88; Rh -2.98 -3.03 -5.79; Rh 4.22 0.58 -5.79; Rh 0.63 -4.22 -5.79; Rh 3.03 -3.03 -5.79; Rh 0.66 -4.23 5.90; Rh 1.87 4.19 5.87; Rh 0.03 -0.02 -7.66; Rh 1.25 -0.03 7.78; Rh -1.16 1.18 7.78; Rh -0.56 5.38 5.87; Rh -1.19 2.38 -7.70; Rh 0.05 -2.42 7.78; Rh -2.38 -1.24 -7.70; Rh 2.43 1.19 -7.70; Rh 1.24 -2.43 -7.70; Rh -2.35 -1.23 7.78; Rh 2.46 2.38 7.78; Rh 0.05 3.59 7.78; Rh 1.23 3.58 -7.70; Rh -1.19 -3.62 -7.70; Rh 3.63 -1.23 -7.70; Rh -3.55 2.38 7.78; Rh -4.76 -0.03 7.78; Rh 4.85 1.18 7.78; Rh 2.43 -4.82 -7.70; Rh -2.35 4.78 7.78; Rh -1.76 0.56 -9.52; Rh 0.61 1.76 -9.52; Rh -0.55 -1.81 -9.52; Rh 1.82 -0.60 -9.52; Rh -0.55 -0.62 9.68; Rh 0.03 -6.03 -7.66; Rh 0.65 1.78 9.68; Rh 1.85 -1.83 9.68; Rh -2.96 0.58 9.68; Rh 3.05 0.58 9.68; Rh -1.75 2.98 9.68; Rh -1.75 -3.03 9.68; Rh -4.19 -0.60 -9.52; Rh 4.25 0.56 -9.52; Rh 0.61 -4.24 -9.52; Rh -2.98 -3.03 -9.76; Rh 3.03 -3.03 -9.76; Rh 1.85 4.18 9.68; Rh -0.55 5.39 9.68; Rh 5.46 -1.81 -9.52; Rh -5.36 1.78 9.68; Rh 0.03 -0.02 -11.56; Rh 1.25 -0.03 11.58; Rh -1.15 1.18 11.58; Rh 0.04 -2.42 11.58; Rh -2.37 -1.23 11.57; Rh 2.45 2.37 11.58; Rh -2.40 1.20 -11.81; Rh 1.24 2.41 -11.81; Rh -1.19 -2.44 -11.81; Rh 0.04 3.59 11.58; Rh 2.45 -1.23 -11.81; Rh -3.56 2.37 11.58; Rh -3.56 -1.23 -11.81; Rh 3.61 1.20 -11.81; Rh 1.24 -3.60 -11.81; Rh -4.76 -0.03 11.58; Rh 4.86 1.18 11.58; Rh -2.37 4.78 11.57; Rh 4.82 -2.44 -11.81; Rh 0.03 -6.02 -11.56; Rh -0.57 -0.63 13.47; Rh 0.64 1.78 13.47; Rh 1.85 -1.84 13.47; Rh -0.57 1.78 -13.62; Rh -1.76 -0.61 -13.63; Rh 0.63 -1.80 -13.63; Rh 1.82 0.58 -13.63; Rh -2.96 0.58 13.47; Rh 3.05 0.58 13.48; Rh -1.76 2.98 13.47; Rh -1.76 -3.03 13.47; Rh 1.84 4.17 13.47; Rh 0.63 4.21 -13.63; Rh -0.57 -4.23 -13.63; Rh 4.25 -0.61 -13.63; Rh -2.98 -3.02 -13.66; Rh 3.03 -3.02 -13.66; Rh -0.57 5.38 13.48; Rh -5.37 1.78 13.48; Rh 1.82 -5.43 -13.63"}, "run_times": ["relaxations with the learned potential PET-MAD, which propose the guest's sites, 3 runs (108 to 150 atoms): 95 to 198 s each on 16 vCPUs (AMD EPYC, Intel Xeon).", "r²SCAN relaxation, 17 runs (108 to 150 atoms): 100 to 1,908 s each on 8 vCPUs (AMD EPYC, Intel Xeon).", "r²SCAN single point, with a search for lower electronic states, in the DFT code, 2 runs (108 to 150 atoms): 33 to 117 s each on one H200.", "r²SCAN single point, with a search for lower electronic states, in the DFT code, 2 runs (108 to 150 atoms): 37 to 118 s each on one H100.", "PBEsol stresses of the perfect crystal, for its lattice, in the DFT code (1 atoms): 6 s on 16 vCPUs (AMD EPYC).", "PBEsol single point, with a search for lower electronic states, in the DFT code, 2 runs (108 atoms): 144 to 240 s each on 8 vCPUs (AMD EPYC).", "RPBE stresses of the perfect crystal, for its lattice, in the DFT code (1 atoms): 5 s on 16 vCPUs (AMD EPYC).", "RPBE single point, with a search for lower electronic states, in the DFT code, 2 runs (108 atoms): 247 to 378 s each on 8 vCPUs (AMD EPYC).", "r²SCAN single point, with a search for lower electronic states, in the DFT code, 9 runs (150 atoms): 1,311 to 3,745 s each on 16 vCPUs (AMD EPYC, Intel Xeon).", "PBEsol single point, with a search for lower electronic states, in the DFT code, 2 runs (150 atoms): 42 to 53 s each on one H100.", "PBEsol single point, with a search for lower electronic states, in the DFT code, 2 runs (150 atoms): 31 to 41 s each on one H200.", "RPBE single point, with a search for lower electronic states, in the DFT code, 2 runs (150 atoms): 32 to 38 s each on one H100.", "RPBE single point, with a search for lower electronic states, in the DFT code, 2 runs (150 atoms): 27 to 40 s each on one H200.", "r²SCAN relaxation (150 atoms): 25 s on one H200.", "r²SCAN relaxation, 2 runs (150 atoms): 17 to 19 s each on one H100."]}